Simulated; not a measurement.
{"formula": "Nb5Se8", "space_group": "C2/m", "property": "magnetic ground state among collinear orders", "method": {"name": "r²SCAN", "program": "dft", "known_error": "On metals with no moment on V to Ni or in an f shell in our tests, it told rightly whether a magnet has a net moment or is an antiferromagnet in 4 of 7, gave moments to 7 of 18 that have no magnetic order, and made weak magnets' moments several times too large. Its competing phases and elements may have used any of our builds. Put on one zero, their energies agreed within 0.13 meV per atom in nine of ten, but about one magnetic run in fifty ended in another state."}, "notes": ["The moments are spins alone, and a site's is that within a sphere whose radius is about 0.4 of its atom's shortest bond.", "A label such as Nb1 counts that element's sites, in the structure's order.", "The polarisation is averaged over about 0.1 eV.", "r²SCAN can give a metal moments that are too large, or that the real one lacks, and can choose the wrong order."], "caution": "Some of these results are doubtful; see the notes after them.", "structure": {"cell": {"a": 12.61, "b": 7.256, "c": 8.661, "beta": 134.81}, "sites": [["Nb", "2a", 0, 0, 0], ["Nb", "4h", 0, 0.3024, 0.5], ["Nb", "4i", 0.282, 0, 0.056], ["Se", "4i", 0.0146, 0, 0.3204], ["Se", "4i", 0.4343, 0, 0.6668], ["Se", "8j", 0.208, 0.2549, 0.174]], "relaxed_in": "r²SCAN", "starting_structure": "a guess, made by putting other elements into another crystal's structure, and relaxing or resizing it with learned potentials"}, "values": {"magnetic_order": "ferromagnetic", "kind_of_order_is_decided_in_this_method": true, "net_moment_μB_per_formula_unit": 1.36, "magnetisation_T": 0.056, "site_moments_μB": {"Nb1": 1.01}, "spin_polarisation_at_fermi_level_percent": 46, "list_of_orders": [{"order": "parallel spins", "energy_meV_per_magnetic_atom": 0}, {"order": "spins opposed in half of the Nb1–Nb1 pairs at 7.14 Å and half at 7.27 Å", "energy_meV_per_magnetic_atom": 9.5}, {"order": "spins opposed in half of the Nb1–Nb1 pairs at 7.14 Å and none at 7.27 Å", "energy_meV_per_magnetic_atom": 10.2}, {"order": "spins opposed in all of the Nb1–Nb1 pairs at 7.14 Å and none at 7.27 Å", "energy_meV_per_magnetic_atom": 17.2}]}, "ground_state": {"method": "r²SCAN", "program": "dft", "energy_above_hull_meV_per_atom": 65}, "notes_on_the_results": {"notes": ["By their coarse meshes of k-points, the list's energies can be several meV off.", "The crystal lies 65 meV per atom above another structure of this formula, one built by analogy with a form of Nb₄VSe₈, in space group P6_3/mmc.", "This is the lowest state found from seven collinear starts. The list's distances and energies, per magnetic atom, are from rougher runs with fewer k-points, on the structure relaxed from parallel spins. With the full k-points, and relaxed only where that promised a gain, the best other state of short period lies 12.4 meV per magnetic atom higher. An order that turns over less often, as with two layers up and two down, or unevenly, as with one spin in four, lies closer to parallel spins, at +8.7 meV per magnetic atom with the full k-points, but isn't counted as the best other state. The list leaves out further states, from +21 up. The atoms that count as magnetic here are 1/5 of the Nb."]}}